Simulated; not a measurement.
{"series": "Clean interfaces of conductors with Ti(0001)", "what_changes": "the wire, with the strain and turn that fit the partner to it", "about": "These values are gathered from the members' own records, and the series may have further members that aren't given here. A pair of members is compared in the methods that have both. The methods disagree on it if two put it in opposite orders, each by more than any stated margin, and it's otherwise too close to tell if one is within that margin. Signs are counted likewise. A percentage is null where the mean size is within the margin. Agreement between methods doesn't show that they're right.", "quantities": [{"quantity": "the work of adhesion, in J/m²", "methods_and_checks": ["The other methods are single points on those structures, scaled to their own volumes of the wire. This sort missed its lab check, of works of adhesion. Differences between pairs were off by 1.35 J/m², or 143% of their measured size. Ours was the weakest of the one to three interfaces that we calculated for a pair. Those are at 0 K, and their bare faces can be far more reactive than real ones, while most measurements were made hot."], "members": [{"member": "coincidence interface of Al(111) with Ti(0001)", "note": "The searches didn't all end on one form, so a lower one may have been missed. For the parted cell the DFT code warned of lost_moment (in PBEsol) and unconfirmed_state (in PBEsol and RPBE). For the parted cell with a perfect face the DFT code warned of lost_moment (in PBEsol). Two of the wire's six layers have 12 atoms, as Ti's have, in place of 13, so the misfit has moved into the wire, whose middle isn't like its bulk.", "r²SCAN": 3.13, "r²SCAN+rVV10": 3.49, "PBEsol": 3.37, "RPBE": 2.78}, {"member": "coincidence interface of Al-terminated θ-CuAl2(001) with Ti(0001)", "note": "The partner is strained by up to 3.6%, which a thick film wouldn't be. Every layer of the partner has left its own lattice, by 0.51 Å or more, so the values are for that distorted crystal. The superlattice has an electronic state 0.10 eV below the one in which it was relaxed. The works take that state, with no new relaxation. For the superlattice the DFT code warned of lost_moment (in PBEsol and RPBE). For the parted cell the DFT code warned of changed_order (in r²SCAN, r²SCAN+rVV10 and RPBE), lost_moment (in PBEsol and RPBE) and unconfirmed_state (in PBEsol and RPBE). For the cell that is parted in the wire the DFT code warned of lost_moment (in PBEsol and RPBE) and unconfirmed_state (in r²SCAN and r²SCAN+rVV10). For the parted cell with a perfect face the DFT code warned of lost_moment (in PBEsol and RPBE) and unconfirmed_state (in PBEsol and RPBE).", "r²SCAN": 3.26, "r²SCAN+rVV10": 3.64, "PBEsol": 3.4, "RPBE": 2.79}, {"member": "coincidence interface of Cu(111) with Ti(0001)", "note": "For the parted cell the DFT code warned of lost_moment (in PBEsol).", "r²SCAN": 3.37, "r²SCAN+rVV10": 3.89, "PBEsol": 3.64, "RPBE": 2.74}, {"member": "coincidence interface of Al3Sc(111) with Ti(0001)", "note": "For the parted cell the DFT code warned of lost_moment (in PBEsol).", "r²SCAN": 3.39, "r²SCAN+rVV10": 3.77, "PBEsol": 3.6, "RPBE": 2.97}, {"member": "coincidence interface of B20 CoSi(001) with Ti(0001)", "note": "The partner is strained by up to 3.4%, which a thick film wouldn't be. Every layer of the partner has left its own lattice, by 0.4 Å or more, so the values are for that distorted crystal. The superlattice has an electronic state 0.20 eV below the one in which it was relaxed. The works take that state, with no new relaxation. For the superlattice the DFT code warned of lost_moment (in PBEsol and RPBE). For the parted cell the DFT code warned of changed_spin (in r²SCAN and r²SCAN+rVV10), lost_moment (in PBEsol and RPBE) and unconfirmed_state (in r²SCAN+rVV10 and RPBE). For the cell that is parted in the wire the DFT code warned of changed_order (in r²SCAN), lost_moment (in PBEsol and RPBE) and unconfirmed_state (in r²SCAN and r²SCAN+rVV10).", "r²SCAN": 3.89, "r²SCAN+rVV10": 4.4, "PBEsol": 4.31, "RPBE": 3.44}, {"member": "coincidence interface of tetragonal MoSi2(110) with Ti(0001)", "note": "For the parted cell the DFT code warned of lost_moment (in PBEsol).", "r²SCAN": 3.98, "r²SCAN+rVV10": 4.46, "PBEsol": 4.27, "RPBE": 3.52}, {"member": "coincidence interface of Si-terminated CoSi2(111) with Ti(0001)", "note": "Every layer of the partner has left its own lattice, by 0.51 Å or more, so the values are for that distorted crystal. The superlattice has an electronic state 0.18 eV below the one in which it was relaxed. The works take that state, with no new relaxation. For the superlattice the DFT code warned of lost_moment (in PBEsol and RPBE). For the parted cell the DFT code warned of lost_moment (in PBEsol and RPBE) and unconfirmed_state (in r²SCAN, r²SCAN+rVV10, PBEsol and RPBE). For the cell that is parted in the wire the DFT code warned of lost_moment (in PBEsol and RPBE) and unconfirmed_state (in r²SCAN and r²SCAN+rVV10).", "r²SCAN": 4.07, "r²SCAN+rVV10": 4.55, "PBEsol": 4.35, "RPBE": 3.5}, {"member": "coincidence interface of Mo(110) with Ti(0001)", "note": "Every layer of the partner has left its own lattice, by 0.18 Å or more, so the values are for that distorted crystal. For the parted cell the DFT code warned of lost_moment (in PBEsol) and unconfirmed_state (in PBEsol and RPBE). ", "r²SCAN": 4.78, "r²SCAN+rVV10": 5.33, "PBEsol": 5.12, "RPBE": 4.25}, {"member": "coincidence interface of RuAl(110) with Ti(0001)", "note": "The partner is strained by up to 4.2%, which a thick film wouldn't be. For the parted cell the DFT code warned of lost_moment (in PBEsol) and unconfirmed_state (in PBEsol and RPBE).", "r²SCAN": 4.82, "r²SCAN+rVV10": 5.32, "PBEsol": 5.01, "RPBE": 4.19}, {"member": "coincidence interface of Ru(0001) with Ti(0001)", "note": "For the parted cell the DFT code warned of lost_moment (in PBEsol) and unconfirmed_state (in PBEsol and RPBE).", "r²SCAN": 5.01, "r²SCAN+rVV10": 5.59, "PBEsol": 5.3, "RPBE": 4.34}, {"member": "coincidence interface of Rh(111) with Ti(0001)", "note": "For the parted cell the DFT code warned of lost_moment (in PBEsol) and unconfirmed_state (in PBEsol and RPBE).", "r²SCAN": 5.47, "r²SCAN+rVV10": 6.04, "PBEsol": 5.7, "RPBE": 4.7}, {"member": "coincidence interface of Ir(111) with Ti(0001)", "note": "For the parted cell the DFT code warned of lost_moment (in PBEsol). ", "r²SCAN": 5.67, "r²SCAN+rVV10": 6.28, "PBEsol": 5.84, "RPBE": 4.88}], "agreement": {"margin": 0.05, "all methods": {"on_each_member's_sign": {"agree": 12, "disagree": 0}, "on_each_pair's_order": {"agree": 58, "disagree": 1, "too_close_to_tell": 7}}, "r²SCAN+rVV10 against r²SCAN": {"on_each_member's_sign": {"agree": 12, "disagree": 0}, "on_each_pair's_order": {"agree": 64, "disagree": 0, "too_close_to_tell": 2}, "mean_difference": 0.493, "mean_absolute_difference_as_percent_of_the_mean_size": 11.6, "mean_absolute_difference_in_changes_between_members_as_percent_of_their_mean_size": 9.2}, "PBEsol against r²SCAN": {"on_each_member's_sign": {"agree": 12, "disagree": 0}, "on_each_pair's_order": {"agree": 61, "disagree": 0, "too_close_to_tell": 5}, "mean_difference": 0.256, "mean_absolute_difference_as_percent_of_the_mean_size": 6.0, "mean_absolute_difference_in_changes_between_members_as_percent_of_their_mean_size": 8.5}, "RPBE against r²SCAN": {"on_each_member's_sign": {"agree": 12, "disagree": 0}, "on_each_pair's_order": {"agree": 60, "disagree": 0, "too_close_to_tell": 6}, "mean_difference": -0.562, "mean_absolute_difference_as_percent_of_the_mean_size": 13.3, "mean_absolute_difference_in_changes_between_members_as_percent_of_their_mean_size": 15.7}}}]}